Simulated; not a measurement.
{"formula": "RaMnN2", "space_group": "Cmce", "property": "magnetic ordering temperature, exchange couplings and magnons", "method": {"name": "r²SCAN linear response, with a classical Monte Carlo", "program": "The DFT code and UppASD 6.0.2"}, "notes": ["The spins are turned slightly, with all the electrons free to relax, and the energy is mapped on E = −Σ J e·e over pairs of unit vectors, so a positive J favours parallel spins.", "The response is on a k-mesh of 525 points, with 172 empty bands and a smearing of 0.1 eV.", "The model leaves out anisotropy, which can hold a collinear order against a small gain.", "The Curie–Weiss temperature is much rougher than an ordering temperature, and can have the wrong sign where couplings compete.", "A coupling's neighbours are the number of such pairs that an atom of its first site has, on average.", "An element's sites are numbered as they come in the structure.", "The values leave out spin–orbit coupling.", "The remaining notes are on the crystal's structure and ground state.", "Nearly all the compounds of Ra from which the hull is built are copies of like elements' compounds, so a missing competing phase is likelier than usual.", "r²SCAN can give a metal moments that are too large, or that the real one lacks, and can choose the wrong order."], "caution": "Some of these results are doubtful; see the notes after them.", "structure": {"cell": {"a": 5.923, "b": 11.616, "c": 7.931}, "sites": [["Ra", "8f", 0, 0.1587, 0.0633], ["Mn", "8f", 0, 0.0497, 0.6371], ["N", "8e", 0.25, 0.4079, 0.25], ["N", "8f", 0, 0.1068, 0.4196]], "relaxed_in": "r²SCAN", "starting_structure": "a guess, made by putting other elements into another crystal's structure, with its cell estimated from like compounds, by learned potentials and a fit to DFT's volumes"}, "values": {"neel_temperature_K": null, "mean_field_temperature_K": null, "curie_weiss_temperature_K": 55, "model_keeps_the_order": false, "magnon_bandwidth_meV": null, "mean_spins_with_what_they_induce_μB": {"Mn": 2.37}, "chief_couplings": [{"pair": "Mn–Mn", "distance_Å": 2.46, "neighbours": 1, "spins": "opposed", "J_meV": -154.3}, {"pair": "Mn–Mn", "distance_Å": 3.46, "neighbours": 2, "spins": "parallel", "J_meV": 123.7}, {"pair": "Mn–Mn", "distance_Å": 5.08, "neighbours": 4, "spins": "opposed", "J_meV": 8.2}, {"pair": "Mn–Mn", "distance_Å": 5.87, "neighbours": 1, "spins": "opposed", "J_meV": -7.2}, {"pair": "Mn–Mn", "distance_Å": 5.93, "neighbours": 2, "spins": "parallel", "J_meV": -47.1}, {"pair": "Mn–Mn", "distance_Å": 5.93, "neighbours": 2, "spins": "opposed", "J_meV": 0.6}, {"pair": "Mn–Mn", "distance_Å": 6.41, "neighbours": 2, "spins": "opposed", "J_meV": -4.7}]}, "ground_state": {"method": "r²SCAN", "program": "dft", "energy_above_hull_meV_per_atom": 0, "magnetic_order": "antiferromagnetic"}, "notes_on_the_results": {"notes": ["In this calculation it is a metal. The moment on N1 (0.13 μB) counts as induced, and not as a spin.", "All of one atom's couplings add up to: Mn +292 meV. In such a sum each counts as positive where it favours this order. The model fades them out between 7 and 14 Å, and each sum is of the faded ones, though the chief couplings are given whole. In the model, parallel spins lie 139 meV per spin above this order, with the structure held.", "Cooled in UppASD, the model ends in a spiral or canted state, 13 meV per spin below this order. That gain is 8.2% of the cooled state's energy. In that state the Mn–Mn pairs at 3.46 Å that are parallel in this order have a mean cosine of +0.62, and the Mn–Mn pairs at 5.93 Å that are parallel in this order have a mean cosine of −0.22.", "In a classical Monte Carlo (UppASD) the cooled state orders at 295 K, against 1230 K in mean field. Since that state isn't the collinear order that was calculated, neither of its temperatures is given as a value. Couplings from small turns may not hold so far from the calculated order, so they suggest only that turning some spins would lower it. In one direction its order has next to no stiffness, since its layers or chains are hardly coupled or since couplings cancel, and a lone layer or chain of such spins never quite orders. So the Monte Carlo's figure is only an estimate: the temperature at which the order spreads across the finite sample that was simulated, or across one of its layers. Whether and where the real crystal orders would depend on its anisotropy and on quantum fluctuations, which are left out."]}, "run_times": {"this_property": ["r²SCAN single point (16 atoms, 72 k-points, spin-polarised, light settings): 80 s on 4 vCPUs (Intel Xeon).", "r²SCAN single point with exchange couplings (16 atoms, 525 k-points, spin-polarised): 54 min on 32 vCPUs (Intel Xeon).", "UppASD, classical Heisenberg Monte Carlo temperature scan with the model's ground state (4 spins and 326 couplings per cell, supercells of some thousands of spins): 56 s on 16 vCPUs (Intel Xeon).", "Together these used 29 vCPU-hours."]}}